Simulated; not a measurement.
{"series": "Selective deposition: each precursor on a layer of MeSH [methanethiol] on amorphous HfO₂ with 6.7 OH per nm²", "what_changes": "the precursor", "about": "These values are gathered from the members' own records, and the series may have further members that aren't given here. A pair of members is compared in the methods that have both. The methods disagree on it if two put it in opposite orders, each by more than any stated margin, and it's otherwise too close to tell if one is within that margin. Signs are counted likewise. A percentage is null where the mean size is within the margin. Agreement between methods doesn't show that they're right.", "quantities": [{"quantity": "the whole precursor's adsorption energy on the full layer, in eV", "methods_and_checks": ["Plane-wave PAW DFT on slabs in the DFT code. Learned potentials proposed the structures, r²SCAN+rVV10 converged them, and any other method is a single point on those. Energies have no zero-point terms. Each member has the fastest of its searched reactions, by transition-state theory at 250 °C and 10 Pa, so the sort can change along the series. A product can fall back until its by-product leaves, or until a further step uses it up, which is assumed to take a second. An H atom that splits off an arriving molecule on a metal is assumed not to return. The layer is one packing in a small periodic cell, on an ideal slab, and a missing molecule repeats in every cell. A real layer has a range of gaps, and boundaries and dirt, and can spread aside to make room. A co-reactant can also change it, as by hydrolysing a silane's remaining ligands. So these numbers don't say whether a real film grows. No barrier in a layer has been checked against a measurement. Forty cases on layers were searched again, from another seed and with twice the effort. In r²SCAN+rVV10, 76 bound states moved by 0.06 eV on average (5% of the binding), and three were lower by 0.2 to 0.9 eV. 126 reactions' tops moved by 0.15 eV (13% of their mean distance from the gas's level): 12 were lower by 0.2 to 1.3 eV, and 14 higher by 0.2 to 1.0. So the fastest rate at 250 °C moved over a hundredfold on 17 of 75 faces. Both searches share their potentials and their rules for sites, and can miss the same path. These are calculated steps on ideal slabs, and no forecast of whether or where a film grows, even where the methods agree. A rule that we built on such steps called 22 of 50 published cases of selective deposition rightly (44%), where always saying “no selectivity” gets 25."], "members": [{"member": "Hf(NMe₂)₄ [tetrakis(dimethylamido)hafnium]", "r²SCAN+rVV10": -1.1, "rev-vdW-DF2": -0.85, "optB88-vdW": -1.29, "HSE06-D3(BJ)": -1.29, "ωB97M-V": -1.31}, {"member": "HfCl₄ [hafnium tetrachloride]", "r²SCAN+rVV10": -1.56, "rev-vdW-DF2": -1.26, "optB88-vdW": -1.5, "HSE06-D3(BJ)": -1.78, "ωB97M-V": -1.76}]}, {"quantity": "the energy of the fastest reaction's top on the full layer, from the reactants, in eV", "methods_and_checks": ["Plane-wave PAW DFT on slabs in the DFT code. Learned potentials proposed the structures, r²SCAN+rVV10 converged them, and any other method is a single point on those. Energies have no zero-point terms. Each member has the fastest of its searched reactions, by transition-state theory at 250 °C and 10 Pa, so the sort can change along the series. A product can fall back until its by-product leaves, or until a further step uses it up, which is assumed to take a second. An H atom that splits off an arriving molecule on a metal is assumed not to return. The layer is one packing in a small periodic cell, on an ideal slab, and a missing molecule repeats in every cell. A real layer has a range of gaps, and boundaries and dirt, and can spread aside to make room. A co-reactant can also change it, as by hydrolysing a silane's remaining ligands. So these numbers don't say whether a real film grows. No barrier in a layer has been checked against a measurement. Forty cases on layers were searched again, from another seed and with twice the effort. In r²SCAN+rVV10, 76 bound states moved by 0.06 eV on average (5% of the binding), and three were lower by 0.2 to 0.9 eV. 126 reactions' tops moved by 0.15 eV (13% of their mean distance from the gas's level): 12 were lower by 0.2 to 1.3 eV, and 14 higher by 0.2 to 1.0. So the fastest rate at 250 °C moved over a hundredfold on 17 of 75 faces. Both searches share their potentials and their rules for sites, and can miss the same path. These are calculated steps on ideal slabs, and no forecast of whether or where a film grows, even where the methods agree. A rule that we built on such steps called 22 of 50 published cases of selective deposition rightly (44%), where always saying “no selectivity” gets 25."], "members": [{"member": "Hf(NMe₂)₄ [tetrakis(dimethylamido)hafnium]", "note": "O–H* + Hf(NMe₂)₄ → O–Hf(NMe₂)₃* + HNMe₂. Its top is a constrained structure, and no saddle. Somewhere on its path other bonds changed too, or an inhibitor was pushed up.", "r²SCAN+rVV10": -1.32, "rev-vdW-DF2": -1.05, "optB88-vdW": -1.48, "HSE06-D3(BJ)": -1.4, "ωB97M-V": -1.5}, {"member": "HfCl₄ [hafnium tetrachloride]", "note": "O–H* + HfCl₄ → O–HfCl₃* + HCl. Somewhere on its path other bonds changed too, or an inhibitor was pushed up.", "r²SCAN+rVV10": -1.07, "rev-vdW-DF2": -0.76, "optB88-vdW": -1.0, "HSE06-D3(BJ)": -1.31, "ωB97M-V": -1.25}]}, {"quantity": "the whole precursor's adsorption energy on the layer with one molecule missing, in eV", "methods_and_checks": ["Plane-wave PAW DFT on slabs in the DFT code. Learned potentials proposed the structures, r²SCAN+rVV10 converged them, and any other method is a single point on those. Energies have no zero-point terms. Each member has the fastest of its searched reactions, by transition-state theory at 250 °C and 10 Pa, so the sort can change along the series. A product can fall back until its by-product leaves, or until a further step uses it up, which is assumed to take a second. An H atom that splits off an arriving molecule on a metal is assumed not to return. The layer is one packing in a small periodic cell, on an ideal slab, and a missing molecule repeats in every cell. A real layer has a range of gaps, and boundaries and dirt, and can spread aside to make room. A co-reactant can also change it, as by hydrolysing a silane's remaining ligands. So these numbers don't say whether a real film grows. No barrier in a layer has been checked against a measurement. Forty cases on layers were searched again, from another seed and with twice the effort. In r²SCAN+rVV10, 76 bound states moved by 0.06 eV on average (5% of the binding), and three were lower by 0.2 to 0.9 eV. 126 reactions' tops moved by 0.15 eV (13% of their mean distance from the gas's level): 12 were lower by 0.2 to 1.3 eV, and 14 higher by 0.2 to 1.0. So the fastest rate at 250 °C moved over a hundredfold on 17 of 75 faces. Both searches share their potentials and their rules for sites, and can miss the same path. These are calculated steps on ideal slabs, and no forecast of whether or where a film grows, even where the methods agree. A rule that we built on such steps called 22 of 50 published cases of selective deposition rightly (44%), where always saying “no selectivity” gets 25."], "members": [{"member": "Hf(NMe₂)₄ [tetrakis(dimethylamido)hafnium]", "r²SCAN+rVV10": -1.25, "rev-vdW-DF2": -1.1, "optB88-vdW": -1.49, "HSE06-D3(BJ)": -1.5, "ωB97M-V": -1.33}, {"member": "HfCl₄ [hafnium tetrachloride]", "r²SCAN+rVV10": -1.58, "rev-vdW-DF2": -1.25, "optB88-vdW": -1.53, "HSE06-D3(BJ)": -1.87, "ωB97M-V": -1.78}]}, {"quantity": "the energy of the fastest reaction's top on the layer with one molecule missing, from the reactants, in eV", "methods_and_checks": ["Plane-wave PAW DFT on slabs in the DFT code. Learned potentials proposed the structures, r²SCAN+rVV10 converged them, and any other method is a single point on those. Energies have no zero-point terms. Each member has the fastest of its searched reactions, by transition-state theory at 250 °C and 10 Pa, so the sort can change along the series. A product can fall back until its by-product leaves, or until a further step uses it up, which is assumed to take a second. An H atom that splits off an arriving molecule on a metal is assumed not to return. The layer is one packing in a small periodic cell, on an ideal slab, and a missing molecule repeats in every cell. A real layer has a range of gaps, and boundaries and dirt, and can spread aside to make room. A co-reactant can also change it, as by hydrolysing a silane's remaining ligands. So these numbers don't say whether a real film grows. No barrier in a layer has been checked against a measurement. Forty cases on layers were searched again, from another seed and with twice the effort. In r²SCAN+rVV10, 76 bound states moved by 0.06 eV on average (5% of the binding), and three were lower by 0.2 to 0.9 eV. 126 reactions' tops moved by 0.15 eV (13% of their mean distance from the gas's level): 12 were lower by 0.2 to 1.3 eV, and 14 higher by 0.2 to 1.0. So the fastest rate at 250 °C moved over a hundredfold on 17 of 75 faces. Both searches share their potentials and their rules for sites, and can miss the same path. These are calculated steps on ideal slabs, and no forecast of whether or where a film grows, even where the methods agree. A rule that we built on such steps called 22 of 50 published cases of selective deposition rightly (44%), where always saying “no selectivity” gets 25."], "members": [{"member": "Hf(NMe₂)₄ [tetrakis(dimethylamido)hafnium]", "note": "O–H* + Hf(NMe₂)₄ → O–Hf(NMe₂)₃* + HNMe₂.", "r²SCAN+rVV10": -1.21, "rev-vdW-DF2": -1.07, "optB88-vdW": -1.45, "HSE06-D3(BJ)": -1.42, "ωB97M-V": -1.21}, {"member": "HfCl₄ [hafnium tetrachloride]", "note": "O–H* + HfCl₄ → O–HfCl₃* + HCl, at another place. Somewhere on its path other bonds changed too, or an inhibitor was pushed up.", "r²SCAN+rVV10": -0.56, "rev-vdW-DF2": -0.29, "optB88-vdW": -0.52, "HSE06-D3(BJ)": -0.74, "ωB97M-V": -0.63}]}]}